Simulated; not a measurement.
{"property": "nucleation of a metal on a surface: a small cluster, flat against heaped", "metal": "Mn", "atoms": 4, "substrate": "bare β-Mo₂N(001)", "series": ["Mn clusters on bare β-Mo₂N(001), by the number of atoms", "Clusters of 4 atoms on bare β-Mo₂N(001), by the metal", "Clusters of 4 Mn atoms, by the substrate"], "slab": "The slab was cut from the bulk crystal, with 4 atomic layers. The lowest 2 are held at the bulk's places. Its cell has 96 atoms. In r²SCAN+rVV10 this slab is slightly lower with weak magnetic moments, which may be an artefact of the functional.", "method": "Plane-wave PAW DFT, with a dipole correction, a 3×3 k-mesh and 0.15 eV of Gaussian smearing, from which the energies are extrapolated to none. PBEsol (cutoff 510 eV) chose the structures. r²SCAN+rVV10 (510 eV) and RPBE (510 eV) relaxed those again wherever they give a value, with no wider search. All are on r²SCAN+rVV10's lattice. In the DFT code each final energy had a search for lower electronic states with collinear spins, which doesn't try every magnetic order. There is no spin–orbit, zero-point or thermal term, and no vibrations were calculated. The free atom is in each method's lowest state, which needn't be the real atom's.", "search": "The learned potentials PET-MAD-S v1.6.0 and PET-OMat-S v1.0.0 (with D3) and a third one relaxed 450 random, grown and altered starts, and any that split or came within 4.3 Å of its periodic image was dropped. PBEsol at 450 eV on a 2×2 k-mesh shifted off Γ began to relax 17 of their low structures, and went on with 8, of which 3 had the full settings. A potential also chose some of the relaxations' steps, but every structure here ends on DFT's own forces (at most 0.06 eV/Å, or 0.08 in the other relaxed methods).", "definitions": "A cluster is heaped if an atom sits on top of others, or stands over 1.2 Å above one and clearly further from the slab, so an upright one counts. Any other is called flat, and can be tilted, puckered or even three-dimensional. Either may be a saddle. One under which a bond of the slab has parted counts apart, as reacted. Reactions, alloying and defects weren't searched for. But for their difference, the energies are of the lower of flat and heaped, and a positive binding is a gain.", "known_errors": "This method missed our own marks against measurements. In r²SCAN+rVV10, dimers' binding on metals had a median error of 47% (0.09 eV; always guessing the measured median gives 34%), too strong in 6 of 14, with the right sign in 10 of 11 changes over 0.1 eV. Lone atoms' binding, nearly all on metals, had a median error of 26% (0.53 eV; always guessing the measured median gives 15%), too strong in 21 of 26, with the right sign in 48 of 62 changes over 0.1 eV. Whether the flat cluster of six is the lower gave the observed wetting in 50 of 59 pairs, and wrongly said 'wets' in 9 and 'does not wet' in 0, while guessing that metals alone are wetted gets 50. No nitride, silica or passivated face was among these. A search of twice the effort from another seed, on 25 random pairs of this sort, ended over 0.1 eV lower for 8 of 129 structures and as much higher for 1 (by at most 1.2 eV, or 11% of that one's binding against free atoms). It found 6 forms that the first hadn't, and missed 3. With a denser mesh (and a metal one layer thicker) or a wider sheet, the binding per atom of 12 clusters of four against free atoms moved by at most 0.09 eV (2%). Heaped less flat moved by at most 0.11 eV (10% of its mean size), but for one case whose new search missed the lowest heap, by 2.0 eV.", "doubts": ["Some of these results are doubtful; see the notes after them."], "energies_eV": {"heaped less flat, for the whole cluster (positive if flat is lower)": {"PBEsol": 1.35, "RPBE": 0.93}, "binding per atom, against lone adatoms": {"PBEsol": 0.37, "r²SCAN+rVV10": 0.42, "RPBE": 0.32}, "binding of the last atom, against a lone adatom": {"PBEsol": 0.76, "r²SCAN+rVV10": 0.84, "RPBE": 0.54}, "binding per atom, against free atoms": {"PBEsol": 3.73, "r²SCAN+rVV10": 3.27, "RPBE": 2.59}, "binding against two clusters, of 2 and 2 atoms": {"PBEsol": 1.33, "r²SCAN+rVV10": 1.03, "RPBE": 0.92}}, "agreement_on_the_sign": {"heaped less flat, for the whole cluster (positive if flat is lower)": "all 2 methods agree", "binding per atom, against lone adatoms": "all 3 methods agree"}, "changes_of_form": ["In r²SCAN+rVV10 the heaped cluster became flat.", "The methods' values for the heaped cluster are of unlike magnetic states, whose atoms' moments sum to 4.6 μB in PBEsol, 9.2 μB in r²SCAN+rVV10 and 7.3 μB in RPBE."], "structures_in_PBEsol": {"surface_cell_ang": [[12.01, 0.0], [0.0, 12.01]], "flat": {"shape": "planar", "raised_atoms": 0, "distances_between_neighbours_ang": [2.49, 2.49, 2.5, 2.5, 2.78], "each_atom's_nearest_in_the_slab_ang": ["N 1.90", "Mo 2.58, Mo 2.58, Mo 2.62, Mo 2.66", "Mo 2.58, Mo 2.58, Mo 2.63, Mo 2.66", "N 1.90"], "heights_over_the_clean_slab's_highest_atom_but_H_ang": [1.61, 1.19, 1.19, 1.6], "largest_move_of_a_slab_atom_but_H_ang": 0.18, "bader_charge_e": 0.69, "atoms'_Hirshfeld_moments_muB": [3.2, -3.2, -3.3, 3.2], "moment_of_the_cell_muB": -0.7, "work_function_eV": 4.11, "binding_within_the_cluster_lifted_off_and_frozen_eV": 4.92, "binding_of_that_frozen_cluster_to_the_slab_eV": 9.99, "distance_to_its_periodic_image_ang": 9.6, "atoms_from_its_middle_ang": ["Mn 0.98 -0.98 0.21", "Mn -1.44 -1.43 -0.21", "Mn 1.43 1.44 -0.20", "Mn -0.98 0.98 0.20"], "nearest_slab_atoms_ang": ["N -1.62 1.62 -1.47", "N 1.61 -1.61 -1.48", "Mo 0.00 0.00 -1.87", "Mo -3.06 -0.04 -1.64", "Mo -0.04 -3.06 -1.64", "Mo 0.04 3.06 -1.64", "Mo 3.06 0.04 -1.64", "Mo -2.99 -2.99 -1.70", "Mo 2.99 2.99 -1.70", "Mo -1.58 -1.58 -3.46", "Mo 1.58 1.58 -3.46", "N -1.52 -4.56 -1.41", "N 4.56 1.52 -1.41", "N -4.57 -1.52 -1.41", "N 1.52 4.57 -1.41"]}, "heaped": {"shape": "three-dimensional", "raised_atoms": 1, "distances_between_neighbours_ang": [2.21, 2.44, 2.46, 2.47, 2.61, 2.81], "each_atom's_nearest_in_the_slab_ang": ["Mo 2.45, Mo 2.47, Mo 2.49, Mo 2.62", "N 1.90", "N 1.94", "Mo 3.82"], "heights_over_the_clean_slab's_highest_atom_but_H_ang": [0.96, 1.51, 1.64, 3.06], "largest_move_of_a_slab_atom_but_H_ang": 0.21, "bader_charge_e": 0.53, "atoms'_Hirshfeld_moments_muB": [2.0, 2.6, 3.6, -3.6], "moment_of_the_cell_muB": 4.3, "work_function_eV": 3.8, "binding_within_the_cluster_lifted_off_and_frozen_eV": 5.07, "binding_of_that_frozen_cluster_to_the_slab_eV": 8.5, "distance_to_its_periodic_image_ang": 9.5, "atoms_from_its_middle_ang": ["Mn 0.73 0.93 -0.83", "Mn -1.58 0.27 -0.28", "Mn 0.53 -1.58 -0.15", "Mn 0.33 0.38 1.27"], "nearest_slab_atoms_ang": ["N -2.45 1.05 -1.79", "N 0.73 -2.17 -1.99", "Mo -0.79 -0.69 -2.22", "Mo 2.21 2.44 -2.07", "Mo -0.77 2.48 -2.02", "Mo 2.34 -0.53 -2.04", "Mo -3.80 -0.61 -2.06", "Mo 0.76 0.95 -3.84", "Mo -0.83 -3.66 -2.08", "N 3.81 0.93 -1.80", "N 0.73 4.01 -1.82", "Mo 2.22 -3.60 -2.17"]}}, "lone_adatom": {"binding_against_the_free_atom_eV": {"PBEsol": 3.36, "r²SCAN+rVV10": 2.85, "RPBE": 2.27}, "in_PBEsol": {"each_atom's_nearest_in_the_slab_ang": ["Mo 2.57, Mo 2.57, Mo 2.58, Mo 2.58"], "heights_over_the_clean_slab's_highest_atom_but_H_ang": [1.15], "largest_move_of_a_slab_atom_but_H_ang": 0.07, "bader_charge_e": 0.07, "atoms'_Hirshfeld_moments_muB": [3.6], "moment_of_the_cell_muB": 3.2, "work_function_eV": 3.97}}, "free_atom's_unpaired_electrons": {"PBEsol": 5.0, "r²SCAN+rVV10": 5.0, "RPBE": 5.0}, "clean_slab_in_PBEsol": {"work_function_eV": 3.91}, "other_runs": "Those of the lone adatom, the clean slab and the other references are in this pair's record of two atoms, and each smaller cluster's in its own.", "notes_on_the_results": {"doubts": ["With 3 Mn a reacted structure lies lower in PBEsol, so the intact ones that the energies use are only metastable.", "The clean slab is magnetic in r²SCAN+rVV10, which may be an artefact, and the energies there include whatever of that magnetism the metal quenches."]}, "run_times": ["relaxations with a learned potential, and not DFT, 4 runs (100 atoms): 1 to 17 s each on one shared H100.", "search for a cluster's structures on the learned potential PET-MAD-S v1.6.0 (100 atoms): 845 s on 8 vCPUs (AMD EPYC).", "search for a cluster's structures on the learned potential PET-OMat-S v1.0.0 (100 atoms): 357 s on 8 vCPUs (Intel Xeon).", "PBEsol points of a first look at a cluster, in the DFT code, 2 runs (100 atoms): 570 to 776 s each on 16 vCPUs (Intel Xeon, Intel Xeon Platinum 8259CL).", "PBEsol points of a first look at a cluster (first steps chosen on PET-MAD-S v1.6.0, corrected to them), in the DFT code, 6 runs (100 atoms): 224 to 666 s each on 16 vCPUs (AMD EPYC, AMD EPYC 9755).", "PBEsol points of a first look at a cluster (first steps chosen on PET-OMat-S v1.0.0, corrected to them), in the DFT code, 9 runs (100 atoms): 198 to 529 s each on 16 vCPUs (AMD EPYC, AMD EPYC 9755, Intel Xeon 6975P-C).", "PBEsol points that relax a cluster (first steps chosen on PET-MAD-S v1.6.0, corrected to them), in the DFT code, 5 runs (100 atoms): 407 to 798 s each on 16 vCPUs (AMD EPYC).", "PBEsol points that relax a cluster (first steps chosen on PET-OMat-S v1.0.0, corrected to them), in the DFT code, 3 runs (100 atoms): 388 to 568 s each on 16 vCPUs (AMD EPYC).", "PBEsol points that relax a cluster, with the search for lower states (first steps chosen on PET-MAD-S v1.6.0, corrected to them), in the DFT code, 2 runs (100 atoms): 915 to 1,011 s each on 32 vCPUs (AMD EPYC).", "PBEsol points that relax a cluster, with the search for lower states (first steps chosen on PET-OMat-S v1.0.0, corrected to them), in the DFT code (100 atoms): 1,036 s on 32 vCPUs (AMD EPYC).", "r²SCAN+rVV10 points that relax a cluster, with the search for lower states (first steps chosen on PET-MAD-S v1.6.0, corrected to them), in the DFT code, 2 runs (100 atoms): 3,797 to 5,153 s each on 32 vCPUs (AMD EPYC).", "RPBE points that relax a cluster, with the search for lower states (first steps chosen on PET-MAD-S v1.6.0, corrected to them), in the DFT code, 2 runs (100 atoms): 1,379 to 2,357 s each on 32 vCPUs (AMD EPYC).", "PBEsol single points of a cluster lifted off its slab, with the search for lower states, in the DFT code, 2 runs (4 atoms): 43 to 64 s each on 8 vCPUs (AMD EPYC, Intel Xeon)."]}